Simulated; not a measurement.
{"material": "amorphous Si₂₀Se₆₁.₆Te₁₈.₄", "family": "chalcogenide glasses", "design": {"Ge": 0, "As": 0, "Sb": 0, "Si": 20, "Ga": 0, "chalcogens": {"Se": 77, "Te": 23}}, "nominal_atomic_percent": {"Si": 20, "Se": 61.6, "Te": 18.4}, "method": "One small cell of this glass, which a learned potential quenched from the melt. r²SCAN-D3 in the DFT code relaxed the atoms without spin, in a cell whose volume the potential had set, and HSE06 was run on the result. A gap lies between a cell's highest filled and lowest empty levels at Γ. The gap without tail states leaves about four orbitals per hundred atoms out of each band. The formation energy is from the elements' crystals, with no correction. The quench is many orders of magnitude faster than any real melt's, and the glass has no hydrogen or pores, so a deposited film may be denser or lighter. This composition may crystallise or unmix when it is really melted. In tests r²SCAN-D3 lowered the potential's resting cells by 20 to 75 meV/atom, so the potential's structures are approximate.", "check_against_measurements": "None of these values has been checked against measurements.", "atoms_in_the_cell": {"Se": 49, "Si": 16, "Te": 15}, "shows_crystalline_order": false, "formation_energy_ev_per_atom": -0.201, "r2scan_gap_ev": 1.083, "r2scan_gap_without_tail_states_ev": 1.517, "hse06_gap_ev": 1.646, "hse06_gap_without_tail_states_ev": 2.076, "relaxation": {"converged": true, "steps": 15, "energy_change_ev": -2.095, "largest_force_left_ev_per_angstrom": 0.047}, "structure_from_the_learned_potential": {"cubic_cell_side_angstrom": 13.886, "positions_angstrom": {"Se": [[13.319, 0.332, 6.333], [1.648, 10.519, 11.54], [10.281, 12.895, 8.719], [9.625, 7.4, 0.679], [3.371, 3.44, 11.083], [1.923, 5.697, 0.079], [13.693, 7.813, 6.534], [9.394, 2.213, 12.889], [7.052, 6.09, 7.857], [4.804, 11.612, 10.244], [1.783, 10.354, 4.744], [2.872, 8.553, 12.007], [5.641, 10.943, 5.902], [6.91, 10.999, 9.345], [9.202, 9.937, 6.955], [3.544, 7.232, 5.65], [0.686, 2.581, 8.766], [4.487, 13.51, 2.048], [0.733, 7.246, 3.063], [13.148, 8.365, 13.285], [2.304, 13.62, 12.614], [6.344, 4.353, 13.21], [9.196, 3.401, 7.131], [11.111, 1.116, 9.317], [12.714, 12.209, 13.314], [6.853, 2.676, 9.88], [7.775, 1.919, 2.284], [8.759, 13.019, 0.675], [0.661, 0.7, 1.965], [5.748, 0.835, 12.501], [5.06, 11.188, 13.401], [0.523, 5.821, 10.755], [6.025, 0.402, 7.685], [0.128, 2.641, 12.725], [9.993, 1.967, 3.045], [0.184, 12.92, 9.828], [7.338, 5.235, 4.207], [12.193, 12.681, 3.239], [8.815, 12.219, 4.125], [6.909, 8.107, 11.917], [7.772, 8.536, 4.056], [9.663, 4.973, 0.408], [3.43, 2.68, 0.922], [1.249, 10.787, 1.531], [2.69, 1.973, 5.532], [11.456, 9.186, 3.947], [2.138, 10.861, 7.037], [10.431, 6.493, 5.991], [9.237, 5.083, 10.717]], "Si": [[13.647, 12.521, 1.477], [10.553, 11.092, 3.073], [7.899, 3.522, 11.724], [13.244, 0.743, 8.568], [9.71, 8.508, 5.25], [0.268, 10.43, 13.382], [1.514, 8.091, 5.023], [4.662, 2.825, 12.88], [7.776, 10.51, 5.246], [4.334, 13.341, 13.647], [1.084, 7.217, 12.483], [1.663, 1.463, 0.066], [8.453, 5.351, 6.207], [8.089, 4.334, 8.901], [0.645, 2.263, 6.505], [1.551, 4.346, 12.17]], "Te": [[9.586, 10.584, 0.788], [8.27, 10.213, 11.376], [13.261, 4.121, 5.357], [1.296, 4.785, 3.532], [9.114, 13.638, 12.119], [5.675, 13.469, 5.296], [7.115, 7.866, 0.544], [12.241, 11.272, 9.112], [1.037, 9.017, 8.414], [6.483, 2.775, 4.325], [4.206, 3.463, 7.001], [5.278, 11.068, 2.073], [10.964, 4.254, 2.473], [2.768, 5.716, 7.57], [3.901, 13.555, 8.854]]}}, "structure_relaxed_by_dft": {"cubic_cell_side_angstrom": 13.886, "positions_angstrom": {"Se": [[12.967, 0.334, 6.32], [1.648, 10.533, 11.616], [9.809, 12.912, 8.35], [9.414, 7.339, 1.008], [3.506, 3.416, 11.207], [2.228, 5.767, 0.129], [13.712, 7.632, 6.769], [9.799, 2.107, 12.955], [7.024, 5.981, 8.14], [4.363, 11.637, 9.938], [1.528, 10.386, 5.135], [2.828, 8.582, 12.201], [5.522, 11.149, 5.15], [6.276, 10.646, 9.018], [8.859, 9.986, 6.851], [3.577, 7.38, 5.993], [0.313, 2.405, 8.91], [4.422, 13.031, 1.98], [0.801, 7.179, 3.314], [13.135, 8.347, 13.323], [2.438, 13.661, 12.656], [6.565, 4.257, 13.217], [9.185, 3.473, 7.024], [10.657, 1.059, 9.207], [12.85, 12.258, 13.349], [7.193, 2.463, 9.985], [8.054, 2.453, 2.201], [8.412, 12.749, 0.35], [0.852, 0.667, 2.113], [5.944, 0.734, 12.644], [5.17, 11.075, 13.016], [0.465, 5.665, 10.996], [6.257, 0.237, 7.6], [0.266, 2.678, 13.048], [10.19, 2.206, 3.057], [13.444, 12.674, 9.766], [6.966, 5.493, 4.402], [12.206, 12.819, 3.184], [8.923, 12.465, 4.073], [7.509, 8.066, 11.531], [7.768, 8.742, 3.828], [10.365, 5.242, 0.289], [3.654, 2.626, 1.02], [1.289, 10.749, 1.594], [2.386, 1.96, 5.632], [11.455, 9.378, 4.087], [2.287, 10.666, 7.334], [10.227, 6.595, 5.988], [9.461, 4.97, 10.762]], "Si": [[13.749, 12.552, 1.535], [10.577, 11.225, 3.04], [8.219, 3.351, 11.835], [12.809, 0.613, 8.567], [9.61, 8.597, 5.175], [0.29, 10.405, 13.457], [1.515, 8.083, 5.293], [4.877, 2.729, 12.943], [7.755, 10.727, 4.964], [4.475, 13.141, 13.595], [1.095, 7.175, 12.615], [1.856, 1.42, 0.208], [8.264, 5.432, 6.29], [8.241, 4.233, 8.98], [0.342, 2.215, 6.618], [1.711, 4.287, 12.34]], "Te": [[9.721, 10.606, 0.767], [8.17, 10.415, 10.673], [13.085, 4.129, 5.438], [1.416, 4.768, 3.902], [9.441, 13.641, 12.066], [5.618, 13.699, 5.171], [7.062, 7.797, 0.11], [11.921, 11.115, 8.446], [0.568, 9.206, 8.648], [6.479, 3.003, 4.115], [3.979, 3.38, 7.129], [5.497, 10.668, 1.702], [11.406, 4.43, 2.417], [2.879, 5.721, 7.807], [4.193, 0.212, 9.005]]}}, "run_times": ["a learned potential's quench at 0.5 K/ps in LAMMPS, 4 melts to a run, 4 runs (399 to 401 atoms): 4,323 to 6,240 s each on 4 vCPUs (AMD EPYC).", "a learned potential's quench of 6 small cells in LAMMPS (81 atoms): 322 s on 4 vCPUs (AMD EPYC).", "r²SCAN-D3 relaxation, 6 runs (79 to 81 atoms): 148 to 479 s each on 16 vCPUs (Intel Xeon).", "r²SCAN-D3 single point, 6 runs (79 to 81 atoms): 9 to 21 s each on 16 vCPUs (Intel Xeon).", "HSE06 single point, 6 runs (79 to 81 atoms): 41 to 73 s each on 16 vCPUs (Intel Xeon)."]}